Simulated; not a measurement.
{"material": "P6₃/mmc Ti₃Al(0001) on R-3c AlF₃(10-11)", "family": "metals on semiconductors and insulators", "design": {"substrate": "AlF3", "film": "Ti3Al", "fit": 1}, "method": "One abrupt interface between two stoichiometric slabs in vacuum, at 0 K, with the film strained to the substrate. Indices are on the axes of each space group's standard setting. Each crystal was relaxed beforehand in r²SCAN+rVV10 in VASP. The learned potential PET-MAD ranked its faces and endings, and with D3 chose the arrangement, and but for magnetic metals and some other magnets set the film's thinning and inner displacements and each slab's far face, which DFT holds as they are. r²SCAN+rVV10 in our DFT code (PAW, 480 eV, dipole correction) relaxed up to 6 Å on each side of the interface, and the same atoms of each slab alone, for up to three pairs of endings. The values are those of the pair with the highest work of separation less the cost of its two cuts, which is the potential's less what the bare slabs gain in DFT. Band edges are those of the unstrained bulk crystals in HSE06, plus any spin–orbit shift from r²SCAN in VASP, lined up by the atoms' potentials in each slab's middle, and followed to the interface along any field there.", "check_against_measurements": {"summary": "The barriers were compared with published measurements on 249 pairs, whatever face was measured and with a pair's two barriers related by its measured gap, and were 0.45 eV off for electrons and 0.53 for holes (root mean square), with the largest misses on wide gaps. Their differences between two substrates under one metal beat predicting none, though for electrons only narrowly without the gaps of over 5 eV, but those between two metals on one substrate didn't: they were 0.44 eV off against 0.38, though 70% of those measured at 0.2 eV or more had the right sign. The works were compared with those of 62 pairs, mostly from liquid drops on ceramics or glass and then raised by 28% (the median by which the solid metals' calculated surface energies exceed their liquids' measured surface tensions), and were 0.76 J/m² too high on average, most of all on nitrides, SiC and diamond, and their differences were worse than predicting none (1.04 against 0.54 J/m²). The dipole is unchecked. Where two metals' barriers were calculated to differ by 0.65 eV or more, the measured difference was typically a third of that, so a ranking of metals is the calculation's, and may not hold in real contacts. The 25 electron barriers that were calculated at 0.6 eV or less, with 1.5 eV or more for holes, were 0.5 eV too low on average. About a fifth of the library was added after this comparison: most of its magnets, ordered alloys and semimetals, every crystal of over 24 atoms, and those with Pr, Nd or a noble gas. Eleven electron barriers with those metals, seven of them Cr's, were then 0.77 eV off, or 0.43 without Cr on BN, which was 2.2 eV too low. Three more were stopped unfinished.", "properties": {"electron barrier": {"bar": "missed, with an error in a change of substrate of 0.63 eV, against a bar of 0.40 and 1.31 for predicting no change", "least_change_taken_as_resolved": "0.65 eV"}, "hole barrier": {"bar": "missed, with an error in a change of substrate of 0.80 eV, against a bar of 0.40 and 1.71 for predicting no change", "least_change_taken_as_resolved": "0.8 eV"}}, "failed": {"a barrier's change between two metals on one substrate": "an error of 0.44 eV, against a bar of 0.40 and 0.38 for predicting no change", "work of separation": "an error in a change of 1.04 J/m², against a bar of 0.45 and 0.54 for predicting no change"}}, "known_limit": "Against measurements of liquid metals on crystals with a gap, this method's works of separation did worse than predicting no change. They are those of ideal, clean faces, and can be many times the measured ones, above all on diamond, SiC and nitrides. Our DFT code often warns that a k-mesh, which is shifted off Γ, lacks the crystal's symmetry. For 107 bulk crystals with that warning, the HSE06 gaps were within 0.1 eV of VASP's. Its effect on the slabs is untested.", "warnings": ["Nothing tests how far the two crystals would react in time, or whether this interface could be grown. Other faces, endings or oxygen contents can give very different values."], "caution": "Some of these results are doubtful; see the notes after them.", "substrate": {"formula": "AlF3", "space_group": "R-3c", "lattice_lengths_A": [4.795, 4.795, 12.48], "face": "(10-11)", "cells_in_the_ending": 2, "outer_planes_before_relaxing": "F, F₂ at 0.4 Å, Al₂ at 1.0 Å, F₂ at 1.6 Å", "on_the_relaxed_bare_face": "each element's outermost atom lies at a depth of 0.0 Å for F and 1.5 Å for Al", "hse06_gap_eV": 10.75, "r2scan_rvv10_gap_without_spin_orbit_coupling_eV": 9.22, "spin_orbit_coupling_included": false, "bare_ionisation_energy_eV": 14.02, "bare_electron_affinity_eV": 3.27}, "film": {"formula": "Ti3Al", "space_group": "P6_3/mmc", "lattice_lengths_A": [5.74, 5.74, 4.624], "face": "(0001)", "cells_in_the_ending": 1, "outer_planes_before_relaxing": "Ti₃Al, Ti₃Al at 2.3 Å", "on_the_relaxed_bare_face": "each element's outermost atom lies at a depth of 0.0 Å for Al and 0.1 Å for Ti", "note": "The lattice lengths are the unstrained crystal's, and the bare levels the strained film's.", "bare_work_function_eV": 4.39}, "fit": "3 cells of Ti₃Al(0001) on 4 of AlF₃(10-11), with [01-10] along [1-210], in 84.1 Å² and 220 atoms; the film is strained by +1.8% and −3.5% in the plane and +0.5% along its normal", "values": {"electron_barrier_eV": 2.9, "hole_barrier_eV": 7.84, "work_of_separation_J_per_m2": 1.64, "shortest_distance_across_A": 2.04, "interface_dipole_eV": -1.79}, "standard_errors": {}, "definitions": {"electron_barrier_eV": "The substrate's conduction edge less the Fermi level.", "hole_barrier_eV": "The Fermi level less the substrate's valence edge.", "work_of_separation_J_per_m2": "The energy to part the interface into two relaxed slabs, with the film still strained.", "shortest_distance_across_A": "The shortest distance between an atom of the substrate and one of the film.", "interface_dipole_eV": "How far joining raises the film's levels against the substrate's, from where a common vacuum level puts them."}, "search": ["the learned potential PET-MAD, with D3's dispersion, relaxed 32 placings, and has a work of separation of 1.70 J/m² for this one", "AlF₃(10-11) is made neutral by a partly filled outer plane, and ends, before relaxing and in 2 cells of its face, in F, F₂ at 0.4 Å, Al₂ at 1.0 Å, F₂ at 1.6 Å", "Ti₃Al ends, before relaxing and in one cell of its face, in Ti₃Al, Ti₃Al at 2.3 Å"], "other_endings": [], "bonding": "shortest distance across 2.04 Å (Ti–F, the film's atom first); contacts within 1.17 times their covalent radii and 0.7 Å of both atoms' shortest: Ti–F 15.5 per nm² at 2.04–2.35 Å, Al–Al 1.2 per nm² at 2.81 Å, Ti–Al 1.2 per nm² at 2.91 Å", "structure": {"cell_A": [[-9.59, 0.0, 0.0], [4.795, -8.768, 0.0], [0.0, 0.0, 44.8]], "symbols": "F F F Al Al F F F F F F Al Al F F F F F F Al Al F F F F F F Al Al F F F F F F Al Al F F F F F F Al Al F F F F F F Al Al F F F F F F Al Al F F F F F F Al Al F F F F F F Al Al F F F F F F Al Al F F F F F F Al Al F F F F F F Al Al F F F F F F Al Al F F F F F F Al Al F F F F F F Al Al F F F F F F Al Al F F F F F F Al Al F F F F F F Al Al F F F F F F Al Al F F F Ti Ti Ti Al Ti Ti Ti Al Ti Ti Ti Al Ti Ti Ti Al Ti Ti Ti Al Ti Ti Ti Al Ti Ti Ti Al Ti Ti Ti Al Ti Ti Ti Al Ti Ti Ti Al Ti Ti Ti Al Ti Ti Ti Al Ti Ti Ti Al Ti Ti Ti Al Ti Ti Ti Al", "substrate_atoms": 160, "positions_from_the_learned_potential_A": [[4.54, -8.57, 6.9], [0.14, -3.13, 8.18], [-2.34, -3.41, 6.99], [4.35, -7.99, 8.42], [-1.7, -3.61, 8.47], [-5.97, -4.31, 9.0], [-0.98, -5.08, 9.03], [-4.67, -6.45, 9.0], [-1.74, -2.35, 9.63], [1.38, -4.39, 9.9], [-3.34, -4.29, 9.44], [0.01, -5.33, 10.53], [-4.83, -5.07, 10.17], [-1.38, -6.22, 11.05], [-8.62, -1.73, 10.95], [-5.25, -3.81, 11.36], [-0.52, -3.84, 11.39], [-3.79, -5.88, 11.51], [-1.45, -1.5, 11.9], [-2.43, -6.78, 12.36], [0.03, -2.39, 12.36], [-3.35, -3.3, 12.95], [1.44, -3.3, 12.95], [-1.91, -5.36, 13.35], [0.48, -0.97, 13.35], [-3.35, -7.42, 13.75], [-0.96, -3.03, 13.75], [-4.8, -8.32, 14.34], [-2.4, -3.93, 14.34], [0.96, -4.83, 14.92], [-3.84, -4.83, 14.92], [-2.88, -2.51, 15.32], [-5.28, -6.89, 15.32], [-1.44, -4.57, 15.72], [-6.24, -4.57, 15.72], [-0.0, -5.47, 16.31], [-4.8, -5.47, 16.31], [-0.96, -1.99, 16.9], [-3.35, -6.37, 16.9], [0.48, -4.05, 17.29], [-4.31, -4.05, 17.29], [-0.96, -6.11, 17.69], [-5.75, -6.11, 17.69], [-2.4, -7.01, 18.28], [-0.0, -2.62, 18.28], [-3.84, -7.91, 18.87], [-1.44, -3.52, 18.87], [-0.48, -1.2, 19.26], [-2.88, -5.58, 19.26], [0.96, -3.26, 19.66], [-3.84, -3.26, 19.66], [-4.8, -8.54, 20.25], [-2.4, -4.16, 20.25], [-5.75, -5.06, 20.84], [-0.96, -5.06, 20.84], [-4.31, -7.12, 21.23], [-1.91, -2.74, 21.23], [1.44, -4.79, 21.65], [-3.33, -4.79, 21.67], [-0.01, -5.71, 22.2], [-4.78, -5.69, 22.2], [-1.4, -6.66, 22.95], [0.94, -2.21, 22.75], [-5.28, -4.28, 23.24], [-0.57, -4.29, 23.16], [-3.84, -6.35, 23.64], [-1.46, -1.94, 23.61], [-2.45, -7.3, 24.27], [-0.02, -2.87, 24.08], [-3.49, -3.78, 24.96], [1.4, -3.82, 24.65], [-2.02, -5.87, 25.32], [0.43, -1.49, 25.16], [-3.44, -8.0, 25.63], [-0.96, -3.51, 25.48], [2.31, -4.33, 26.12], [-2.33, -4.35, 26.18], [-1.77, -0.95, 26.68], [-4.01, -6.1, 27.2], [2.99, -7.14, 27.43], [2.14, -4.18, 6.9], [2.53, -7.51, 8.18], [0.05, -7.8, 6.99], [1.95, -3.61, 8.42], [0.7, -8.0, 8.47], [-3.57, -8.7, 9.0], [-3.38, -0.69, 9.03], [-7.07, -2.06, 9.0], [0.66, -6.74, 9.63], [-1.02, -0.01, 9.9], [-0.94, -8.67, 9.44], [-2.39, -0.95, 10.53], [-7.22, -0.69, 10.17], [-3.78, -1.84, 11.05], [-6.23, -6.11, 10.95], [-2.86, -8.2, 11.36], [1.88, -8.23, 11.39], [-6.19, -1.5, 11.51], [0.95, -5.88, 11.9], [-4.83, -2.39, 12.36], [2.43, -6.78, 12.36], [-0.96, -7.68, 12.95], [3.84, -7.68, 12.95], [-4.31, -0.97, 13.35], [2.88, -5.36, 13.35], [-5.75, -3.03, 13.75], [1.44, -7.42, 13.75], [-7.19, -3.93, 14.34], [-0.0, -8.32, 14.34], [-1.44, -0.45, 14.92], [-6.24, -0.45, 14.92], [-0.48, -6.89, 15.32], [-7.68, -2.51, 15.32], [-3.84, -0.19, 15.72], [-8.63, -0.19, 15.72], [-2.4, -1.09, 16.31], [-7.19, -1.09, 16.31], [1.44, -6.37, 16.9], [-5.75, -1.99, 16.9], [2.88, -8.43, 17.29], [-1.91, -8.43, 17.29], [-3.35, -1.72, 17.69], [-8.15, -1.72, 17.69], [-4.8, -2.62, 18.28], [2.4, -7.01, 18.28], [-6.24, -3.52, 18.87], [0.96, -7.91, 18.87], [1.91, -5.58, 19.26], [-5.28, -1.2, 19.26], [3.35, -7.64, 19.66], [-1.44, -7.64, 19.66], [-7.19, -4.16, 20.25], [-0.0, -8.54, 20.25], [-8.15, -0.68, 20.84], [-3.35, -0.68, 20.84], [-6.71, -2.74, 21.23], [0.48, -7.12, 21.23], [-0.95, -0.4, 21.65], [-5.74, -0.4, 21.66], [-2.4, -1.3, 22.2], [-7.19, -1.31, 22.19], [-3.83, -2.22, 22.86], [3.38, -6.59, 22.81], [-2.88, -8.69, 23.25], [1.93, -8.64, 23.23], [-6.25, -1.93, 23.6], [0.98, -6.29, 23.6], [-4.84, -2.84, 24.19], [2.42, -7.17, 24.17], [-1.06, -8.19, 25.1], [3.8, -8.07, 24.9], [-4.34, -1.44, 25.23], [2.92, -5.75, 25.2], [-5.9, -3.34, 25.57], [1.4, -7.76, 25.52], [-0.13, -0.18, 26.2], [-4.6, -0.0, 26.25], [1.02, -5.4, 26.88], [-6.61, -1.29, 27.41], [1.2, -3.08, 26.96], [-0.18, -4.21, 37.78], [-7.47, -2.85, 37.8], [2.13, -5.57, 37.81], [-0.21, -1.29, 37.9], [-8.11, -1.29, 35.57], [-0.94, -2.7, 35.56], [3.86, -8.64, 35.56], [1.41, -4.21, 35.51], [-0.22, -4.2, 33.21], [-7.42, -2.8, 33.22], [2.16, -5.62, 33.22], [-0.18, -1.28, 33.21], [-8.08, -1.24, 30.92], [-0.91, -2.74, 30.82], [3.85, -8.61, 30.91], [1.4, -4.22, 30.87], [-0.13, -4.25, 28.44], [-7.39, -2.78, 28.7], [2.19, -5.71, 28.69], [-0.16, -1.21, 28.77], [-4.97, -7.13, 37.78], [-2.67, -5.77, 37.8], [-2.67, -8.49, 37.81], [-5.0, -4.21, 37.9], [-3.32, -4.21, 35.57], [-5.73, -5.62, 35.56], [-5.73, -2.8, 35.56], [-3.38, -7.13, 35.51], [-5.02, -7.13, 33.21], [-2.63, -5.72, 33.22], [-2.63, -8.54, 33.22], [-4.98, -4.21, 33.21], [-3.35, -4.18, 30.86], [-5.72, -5.6, 30.89], [-5.73, -2.8, 30.94], [-3.36, -7.11, 30.88], [-4.98, -7.12, 28.67], [-2.62, -5.64, 28.64], [-2.64, -8.58, 28.61], [-5.09, -4.14, 28.58], [-4.97, -1.29, 37.78], [2.12, -8.69, 37.8], [-2.67, -2.65, 37.81], [-0.21, -7.13, 37.9], [1.48, -7.13, 35.57], [-0.94, -8.54, 35.56], [-0.93, -5.72, 35.56], [-3.38, -1.28, 35.51], [-5.02, -1.28, 33.21], [2.17, -8.64, 33.22], [-2.63, -2.69, 33.22], [-0.18, -7.13, 33.21], [1.47, -7.2, 30.87], [-0.95, -8.55, 30.92], [-0.9, -5.69, 30.86], [-3.35, -1.3, 30.88], [-5.0, -1.26, 28.74], [2.15, -8.68, 28.54], [-2.64, -2.73, 28.59], [-0.27, -7.18, 28.67]], "relaxed_positions_A": [[4.54, -8.57, 6.9], [0.14, -3.13, 8.18], [-2.34, -3.41, 6.99], [4.35, -7.99, 8.42], [-1.7, -3.61, 8.47], [-5.97, -4.31, 9.0], [-0.98, -5.08, 9.03], [-4.67, -6.45, 9.0], [-1.74, -2.35, 9.63], [1.38, -4.39, 9.9], [-3.34, -4.29, 9.44], [0.01, -5.33, 10.53], [-4.83, -5.07, 10.17], [-1.38, -6.22, 11.05], [-8.62, -1.73, 10.95], [-5.25, -3.81, 11.36], [-0.52, -3.84, 11.39], [-3.79, -5.88, 11.51], [-1.45, -1.5, 11.9], [-2.43, -6.78, 12.36], [0.03, -2.39, 12.36], [-3.35, -3.3, 12.95], [1.44, -3.3, 12.95], [-1.91, -5.36, 13.35], [0.48, -0.97, 13.35], [-3.35, -7.42, 13.75], [-0.96, -3.03, 13.75], [-4.8, -8.32, 14.34], [-2.4, -3.93, 14.34], [0.96, -4.83, 14.92], [-3.84, -4.83, 14.92], [-2.88, -2.51, 15.32], [-5.28, -6.89, 15.32], [-1.44, -4.57, 15.72], [-6.24, -4.57, 15.72], [0.0, -5.47, 16.31], [-4.8, -5.47, 16.31], [-0.96, -1.99, 16.9], [-3.35, -6.37, 16.9], [0.48, -4.05, 17.29], [-4.31, -4.05, 17.29], [-0.96, -6.11, 17.69], [-5.75, -6.11, 17.69], [-2.4, -7.01, 18.28], [0.0, -2.62, 18.28], [-3.84, -7.91, 18.87], [-1.44, -3.52, 18.87], [-0.48, -1.2, 19.26], [-2.88, -5.58, 19.26], [0.96, -3.26, 19.66], [-3.84, -3.26, 19.66], [-4.8, -8.54, 20.25], [-2.4, -4.16, 20.25], [-5.75, -5.06, 20.84], [-0.96, -5.06, 20.84], [-4.31, -7.12, 21.23], [-1.91, -2.74, 21.23], [1.44, -4.79, 21.63], [-3.34, -4.79, 21.64], [-0.01, -5.71, 22.23], [-4.78, -5.69, 22.23], [-1.39, -6.64, 22.94], [0.95, -2.21, 22.77], [-5.26, -4.27, 23.22], [-0.54, -4.27, 23.14], [-3.82, -6.35, 23.61], [-1.44, -1.94, 23.59], [-2.43, -7.27, 24.3], [-0.01, -2.87, 24.13], [-3.48, -3.78, 24.97], [1.4, -3.82, 24.69], [-2.03, -5.83, 25.3], [0.44, -1.46, 25.16], [-3.44, -7.97, 25.6], [-0.98, -3.51, 25.48], [2.32, -4.32, 26.18], [-2.35, -4.34, 26.25], [-1.71, -0.9, 26.73], [-4.06, -6.07, 27.24], [3.02, -7.12, 27.45], [2.14, -4.18, 6.9], [2.53, -7.51, 8.18], [0.05, -7.8, 6.99], [1.95, -3.61, 8.42], [0.7, -8.0, 8.47], [-3.57, -8.7, 9.0], [-3.38, -0.69, 9.03], [-7.07, -2.06, 9.0], [0.66, -6.74, 9.63], [-1.02, -0.01, 9.9], [-0.94, -8.67, 9.44], [-2.39, -0.95, 10.53], [-7.22, -0.69, 10.17], [-3.78, -1.84, 11.05], [-6.23, -6.11, 10.95], [-2.86, -8.2, 11.36], [1.88, -8.23, 11.39], [-6.19, -1.5, 11.51], [0.95, -5.88, 11.9], [-4.83, -2.39, 12.36], [2.43, -6.78, 12.36], [-0.96, -7.68, 12.95], [3.84, -7.68, 12.95], [-4.31, -0.97, 13.35], [2.88, -5.36, 13.35], [-5.75, -3.03, 13.75], [1.44, -7.42, 13.75], [-7.19, -3.93, 14.34], [0.0, -8.32, 14.34], [-1.44, -0.45, 14.92], [-6.24, -0.45, 14.92], [-0.48, -6.89, 15.32], [-7.68, -2.51, 15.32], [-3.84, -0.19, 15.72], [-8.63, -0.19, 15.72], [-2.4, -1.09, 16.31], [-7.19, -1.09, 16.31], [1.44, -6.37, 16.9], [-5.75, -1.99, 16.9], [2.88, -8.43, 17.29], [-1.91, -8.43, 17.29], [-3.35, -1.72, 17.69], [-8.15, -1.72, 17.69], [-4.8, -2.62, 18.28], [2.4, -7.01, 18.28], [-6.24, -3.52, 18.87], [0.96, -7.91, 18.87], [1.91, -5.58, 19.26], [-5.28, -1.2, 19.26], [3.35, -7.64, 19.66], [-1.44, -7.64, 19.66], [-7.19, -4.16, 20.25], [0.0, -8.54, 20.25], [-8.15, -0.68, 20.84], [-3.35, -0.68, 20.84], [-6.71, -2.74, 21.23], [0.48, -7.12, 21.23], [-0.95, -0.4, 21.63], [-5.75, -0.4, 21.63], [-2.4, -1.3, 22.22], [-7.19, -1.3, 22.21], [-3.82, -2.22, 22.86], [3.39, -6.59, 22.83], [-2.85, -8.66, 23.24], [1.95, -8.63, 23.22], [-6.24, -1.93, 23.58], [0.99, -6.29, 23.6], [-4.83, -2.83, 24.22], [2.43, -7.18, 24.21], [-1.05, -8.16, 25.1], [3.81, -8.07, 24.91], [-4.34, -1.4, 25.18], [2.9, -5.74, 25.2], [-5.91, -3.34, 25.56], [1.4, -7.77, 25.53], [-0.09, -0.15, 26.24], [-4.63, -0.02, 26.29], [1.01, -5.39, 26.9], [-6.58, -1.23, 27.4], [1.21, -3.04, 26.96], [-0.17, -4.2, 37.84], [-7.46, -2.84, 37.86], [2.14, -5.57, 37.86], [-0.2, -1.28, 37.95], [-8.1, -1.28, 35.63], [-0.93, -2.69, 35.61], [3.87, -8.64, 35.61], [1.42, -4.2, 35.56], [-0.21, -4.2, 33.27], [-7.41, -2.79, 33.27], [2.17, -5.61, 33.27], [-0.17, -1.28, 33.27], [-8.08, -1.24, 30.95], [-0.89, -2.75, 30.86], [3.83, -8.6, 30.94], [1.43, -4.2, 30.93], [-0.08, -4.24, 28.51], [-7.37, -2.8, 28.72], [2.21, -5.66, 28.72], [-0.14, -1.2, 28.85], [-4.96, -7.13, 37.84], [-2.66, -5.77, 37.86], [-2.66, -8.49, 37.86], [-4.99, -4.2, 37.95], [-3.31, -4.2, 35.63], [-5.72, -5.62, 35.61], [-5.72, -2.79, 35.61], [-3.37, -7.12, 35.56], [-5.01, -7.12, 33.27], [-2.62, -5.72, 33.27], [-2.62, -8.53, 33.27], [-4.97, -4.2, 33.27], [-3.33, -4.17, 30.93], [-5.7, -5.6, 30.93], [-5.71, -2.79, 30.97], [-3.35, -7.12, 30.95], [-4.95, -7.14, 28.73], [-2.63, -5.66, 28.71], [-2.64, -8.55, 28.69], [-5.04, -4.13, 28.65], [-4.96, -1.28, 37.84], [2.13, -8.69, 37.86], [-2.66, -2.64, 37.86], [-0.2, -7.13, 37.95], [1.49, -7.13, 35.63], [-0.93, -8.54, 35.61], [-0.92, -5.71, 35.61], [-3.37, -1.28, 35.56], [-5.01, -1.28, 33.27], [2.18, -8.64, 33.27], [-2.62, -2.69, 33.27], [-0.17, -7.12, 33.27], [1.47, -7.17, 30.89], [-0.96, -8.52, 30.97], [-0.89, -5.66, 30.91], [-3.34, -1.28, 30.94], [-4.99, -1.27, 28.78], [2.13, -8.7, 28.57], [-2.64, -2.75, 28.67], [-0.28, -7.17, 28.73]], "largest_force_eV_per_A": 0.055}, "notes_on_the_results": {"warnings": ["AlF₃'s bare levels, and so the dipole, are those of its partly filled plane, and may be far from a real surface's. So may the line-up, where the crystals hardly bond.", "The joined cell has rearranged, moving an atom of F in AlF₃ by 1.3 Å, and another search could end elsewhere.", "The crystals have begun to react or mix, and the values include that. These atoms have lost at least half of their shortest bonds to their own crystal, and are bonded to the other: 3 F of AlF₃ (from Al to Ti).", "Alone, the slab of AlF₃ has rearranged, moving an atom of F by 1.7 Å. Its bare levels are that slab's, and the work is measured against it."]}, "run_times": ["structure search with the learned potential PET-MAD and D3 (220 atoms): 979 s on 16 vCPUs (AMD EPYC).", "r²SCAN+rVV10 potentials and edges of a bulk crystal in our DFT code (8 atoms): 9 s on 16 vCPUs (AMD EPYC).", "HSE06 band edges of a bulk crystal in our DFT code (8 atoms): 10 s on 16 vCPUs (Intel Xeon).", "r²SCAN+rVV10 relaxation of a slab in our DFT code, 3 runs (60 to 220 atoms): 35 to 635 s each on 16 vCPUs (AMD EPYC).", "r²SCAN+rVV10 single point of a slab in our DFT code (220 atoms): 348 s on 60 vCPUs (AMD EPYC).", "r²SCAN+rVV10 single point of a slab in our DFT code, 2 runs (60 to 160 atoms): 87 to 119 s each on 16 vCPUs (AMD EPYC, Intel Xeon)."]}